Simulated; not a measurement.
{"formula": "AsPS4", "space_group": "P-1", "property": "band gap", "method": {"name": "HSE06, without phonons or spin–orbit coupling, but for the values that name the coupling", "program": "dft", "known_error": "In our tests on 150 semiconductors to which it gave 1 to 4 eV, HSE06 missed the measured gap by 0.3 eV on average, and was up to about 1 eV too narrow in ionic ones."}, "notes": ["Coordinates of k are in the reciprocal axes of the conventional cell."], "values": {"band_gap_eV": 3.11, "gap_type": "direct", "valence_top_at": "zone-boundary point k = (0.5, 0, 0)", "conduction_bottom_at": "zone-boundary point k = (0.5, 0, 0)", "least_direct_gap_eV": 3.11, "band_gap_with_spin_orbit_eV": 3.1}, "structure": {"cell": {"a": 6.084, "b": 12.941, "c": 22.266, "alpha": 89.9, "beta": 89.97, "gamma": 88.67}, "sites": [["As", "2i", 0.13, 0.0205, 0.1805], ["As", "2i", 0.1463, 0.7188, 0.4206], ["As", "2i", 0.157, 0.5116, 0.1493], ["As", "2i", 0.3433, 0.5195, 0.6802], ["As", "2i", 0.3566, 0.219, 0.9207], ["As", "2i", 0.3663, 0.0113, 0.6494], ["P", "2i", 0.1144, 0.0599, 0.3227], ["P", "2i", 0.1329, 0.7043, 0.0578], ["P", "2i", 0.1424, 0.4865, 0.3691], ["P", "2i", 0.3556, 0.5585, 0.8226], ["P", "2i", 0.3725, 0.2044, 0.5583], ["P", "2i", 0.384, 0.9869, 0.869], ["S", "2i", 0.0435, 0.9165, 0.3], ["S", "2i", 0.0529, 0.7424, 0.1412], ["S", "2i", 0.059, 0.5919, 0.3081], ["S", "2i", 0.1352, 0.5929, 0.6038], ["S", "2i", 0.1432, 0.5781, 0.894], ["S", "2i", 0.1476, 0.2944, 0.9962], ["S", "2i", 0.1567, 0.3009, 0.5125], ["S", "2i", 0.1696, 0.8605, 0.6495], ["S", "2i", 0.1791, 0.8696, 0.8443], ["S", "2i", 0.2075, 0.6348, 0.7504], ["S", "2i", 0.2541, 0.1366, 0.2504], ["S", "2i", 0.2339, 0.0564, 0.943], ["S", "2i", 0.2347, 0.0589, 0.5562], ["S", "2i", 0.2853, 0.5564, 0.443], ["S", "2i", 0.2847, 0.5587, 0.0561], ["S", "2i", 0.3248, 0.0791, 0.394], ["S", "2i", 0.331, 0.0922, 0.1035], ["S", "2i", 0.3401, 0.7997, 0.0114], ["S", "2i", 0.3485, 0.7939, 0.4962], ["S", "2i", 0.3595, 0.3696, 0.3444], ["S", "2i", 0.3697, 0.361, 0.1496], ["S", "2i", 0.4411, 0.4152, 0.7999], ["S", "2i", 0.4489, 0.2416, 0.6419], ["S", "2i", 0.4568, 0.0918, 0.8077]], "relaxed_in": "r²SCAN+rVV10", "starting_structure": "a guess, made by putting other elements into another crystal's structure, and relaxing or resizing it with learned potentials"}, "ground_state": {"method": "r²SCAN+rVV10", "program": "dft", "energy_above_hull_meV_per_atom": 0, "band_gap_eV": 2.46, "magnetic_order": "none"}, "notes_on_the_results": {"notes": ["The valence bands are as high at a point near k = (0.29, 0, −0.17), to within 0.01 eV.", "The gap with spin–orbit coupling is HSE06's, less the 0.01 eV that the coupling takes from the gap in r²SCAN on this structure."]}, "run_times": {"this_property": ["HSE06 single point with band energies (72 atoms, 4 k-points, bands at 3 k-points): 2.9 min on 32 vCPUs (Intel Xeon).", "r²SCAN single point, 2 runs (72 atoms): 27 s (6 k-points) and 39 s (24 k-points) on 16 vCPUs.", "r²SCAN single point with band energies, 3 runs (72 atoms, 6 k-points): from 34 s to 88 s (both of those: bands at 32 k-points) on 16 vCPUs, summing to 2.8 min.", "r²SCAN+SOC single point with band energies (72 atoms, 6 k-points, with a search for the band edges over many further k-points): 86 s on 16 vCPUs (AMD EPYC).", "Together these used 2.9 vCPU-hours.", "Of these, the runs added for a study of the band edges with spin–orbit coupling (methods run: r²SCAN, r²SCAN+SOC) used 85 vCPU-minutes.", "A calculation may also rest on runs that weren't added for it."]}}